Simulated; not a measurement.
{"material": "Pmn2₁ Cu₂CdSiSe₄(010) on P-3m1 Mg₃Sb₂(10-11)", "family": "junctions of semiconductors and insulators", "design": {"substrate": "Mg3Sb2", "film": "Cu2CdSiSe4", "fit": 1}, "method": "One abrupt interface between two stoichiometric slabs in vacuum, at 0 K, with the film strained to the substrate. Indices are on the axes of each space group's standard setting. Each crystal was relaxed beforehand in r²SCAN+rVV10 in VASP. The learned potential PET-MAD ranked its faces and endings, and with D3 chose the arrangement, and but for magnetic metals and some other magnets set the film's thinning and inner displacements and each slab's far face, which DFT holds as they are. r²SCAN+rVV10 in our DFT code (PAW, 480 eV, dipole correction) relaxed up to 6 Å on each side of the interface, and the same atoms of each slab alone, for up to three pairs of endings. The values are those of the pair with the highest work of separation less the cost of its two cuts, which is the potential's less what the bare slabs gain in DFT. Band edges are those of the unstrained bulk crystals in HSE06, plus any spin–orbit shift from r²SCAN in VASP, lined up by the atoms' potentials in each slab's middle, and followed to the interface along any field there.", "check_against_measurements": {"summary": "The valence offsets were compared with published measurements on 103 pairs, whatever face was measured, and the conduction offsets on 40, many of them derived from measured gaps. They were 0.91 and 0.93 eV off (root mean square). Half of the valence offsets were within 0.38 eV, but 19 missed by over 1 eV, and the worst by 3.9 eV. Sorted afterwards, those with a face that is said to be made neutral by a partly filled plane, or with a warning of a field, did no better than predicting no change, and those with a gap of over 6 eV were about 1.2 eV off. The work and the dipole are unchecked. About a fifth of the library was added after this comparison: most of its magnets, ordered alloys and semimetals, every crystal of over 24 atoms, and those with Pr, Nd or a noble gas.", "properties": {"valence offset": {"bar": "missed, with a mean error in a change of 0.92 eV, against a bar of 0.35 and 1.76 for predicting no change", "least_change_taken_as_resolved": "0.95 eV"}, "conduction offset": {"bar": "missed, with a mean error in a change of 0.70 eV, against a bar of 0.35 and 1.42 for predicting no change", "least_change_taken_as_resolved": "0.95 eV"}}}, "warnings": ["Nothing tests how far the two crystals would react in time, or whether this interface could be grown. Other faces, endings or oxygen contents can give very different values."], "caution": "Some of these results are doubtful; see the notes after them.", "substrate": {"formula": "Mg3Sb2", "space_group": "P-3m1", "lattice_lengths_A": [4.559, 4.559, 7.203], "face": "(10-11)", "cells_in_the_ending": 1, "outer_planes_before_relaxing": "Mg, Sb at 0.7 Å, Mg at 1.0 Å, Sb at 1.4 Å", "on_the_relaxed_bare_face": "each element's outermost atom lies at a depth of 0.0 Å for Mg and 0.4 Å for Sb", "hse06_gap_eV": 0.52, "r2scan_rvv10_gap_without_spin_orbit_coupling_eV": 0.54, "spin_orbit_coupling_included": true, "bare_ionisation_energy_eV": 3.73, "bare_electron_affinity_eV": 3.21}, "film": {"formula": "Cu2CdSiSe4", "space_group": "Pmn2_1", "lattice_lengths_A": [7.989, 6.775, 6.556], "face": "(010)", "cells_in_the_ending": 1, "outer_planes_before_relaxing": "Cu₂Se₂, SiSe at 1.0 Å, CdSe at 1.3 Å", "on_the_relaxed_bare_face": "each element's outermost atom lies at a depth of 0.0 Å for Se, 0.7 Å for Cu, 1.0 Å for Si and 1.2 Å for Cd", "note": "The lattice lengths are the unstrained crystal's, and the bare levels the strained film's.", "hse06_gap_eV": 1.57, "r2scan_rvv10_gap_without_spin_orbit_coupling_eV": 0.8, "spin_orbit_coupling_included": true, "bare_ionisation_energy_eV": 5.59, "bare_electron_affinity_eV": 4.02}, "fit": "2 cells of Cu₂CdSiSe₄(010) on 3 of Mg₃Sb₂(10-11), with [10-1] along [1-10-1], in 112.3 Å² and 233 atoms; the film is strained by +4.3% and +2.8% in the plane and −2.9% along its normal", "values": {"valence_offset_eV": -1.32, "conduction_offset_eV": -0.26, "work_of_separation_J_per_m2": 0.49, "shortest_distance_across_A": 2.44, "interface_dipole_eV": 0.54, "alignment": "staggered (type II), with the lower conduction edge in Cu₂CdSiSe₄ and the higher valence edge in Mg₃Sb₂"}, "standard_errors": {}, "definitions": {"valence_offset_eV": "The film's valence edge less the substrate's.", "conduction_offset_eV": "The film's conduction edge less the substrate's.", "work_of_separation_J_per_m2": "The energy to part the interface into two relaxed slabs, with the film still strained.", "shortest_distance_across_A": "The shortest distance between an atom of the substrate and one of the film.", "interface_dipole_eV": "How far joining raises the film's levels against the substrate's, from where a common vacuum level puts them."}, "search": ["the learned potential PET-MAD, with D3's dispersion, relaxed 32 placings, and has a work of separation of 0.52 J/m² for this one", "Mg₃Sb₂ ends, before relaxing and in one cell of its face, in Mg, Sb at 0.7 Å, Mg at 1.0 Å, Sb at 1.4 Å", "Cu₂CdSiSe₄ ends, before relaxing and in one cell of its face, in Cu₂Se₂, SiSe at 1.0 Å, CdSe at 1.3 Å"], "other_endings": [], "bonding": "shortest distance across 2.44 Å (Cu–Sb, the film's atom first); contacts within 1.17 times their covalent radii and 0.7 Å of both atoms' shortest: Cu–Sb 1.8 per nm² at 2.44–2.59 Å, Se–Mg 2.7 per nm² at 2.60–2.89 Å, Cu–Mg 2.7 per nm² at 2.80–3.02 Å, Cd–Sb 0.9 per nm² at 3.21 Å", "structure": {"cell_A": [[-6.839, -8.214, 0.0], [6.839, -8.214, 0.0], [0.0, 0.0, 64.0]], "symbols": "Mg Sb Mg Sb Mg Mg Sb Mg Sb Mg Mg Sb Mg Sb Mg Mg Sb Mg Sb Mg Mg Sb Mg Sb Mg Mg Sb Mg Sb Mg Mg Sb Mg Sb Mg Mg Sb Mg Sb Mg Mg Sb Mg Sb Mg Mg Sb Mg Sb Mg Mg Sb Mg Sb Mg Mg Sb Mg Sb Mg Mg Sb Mg Sb Mg Mg Sb Mg Sb Mg Mg Sb Mg Sb Mg Mg Sb Mg Sb Mg Mg Sb Mg Sb Mg Mg Sb Mg Sb Mg Mg Sb Mg Sb Mg Mg Sb Mg Sb Mg Mg Sb Mg Sb Mg Se Se Cu Cu Se Si Cd Se Se Cd Si Se Cu Cu Se Se Se Se Cu Cu Se Si Cd Se Se Cd Si Se Cu Cu Se Se Se Se Cu Cu Se Si Cd Se Se Cd Si Se Cu Cu Se Se Se Se Cu Cu Se Si Cd Se Se Cd Si Se Cu Cu Se Se Se Se Cu Cu Se Si Cd Se Se Cd Si Se Cu Cu Se Se Se Se Cu Cu Se Si Cd Se Se Cd Si Se Cu Cu Se Se Se Se Cu Cu Se Si Cd Se Se Cd Si Se Cu Cu Se Se Se Se Cu Cu Se Si Cd Se Se Cd Si Se Cu Cu Se Se", "substrate_atoms": 105, "positions_from_the_learned_potential_A": [[-2.28, -6.68, 7.67], [-0.0, -5.14, 8.04], [-2.28, -3.09, 8.72], [-0.0, -1.1, 8.68], [-0.0, -7.84, 9.52], [0.0, -4.88, 10.87], [-2.28, -3.33, 11.59], [0.0, -1.22, 11.8], [0.0, -7.42, 12.3], [-2.28, -5.91, 12.97], [-2.28, -2.96, 14.36], [0.0, -1.45, 15.03], [0.0, -7.59, 15.39], [-2.28, -5.52, 15.76], [0.0, -4.01, 16.43], [-0.0, -1.06, 17.82], [0.0, -7.76, 18.49], [-2.28, -5.69, 18.86], [-0.0, -3.62, 19.22], [4.56, -10.32, 19.89], [-0.0, -7.38, 21.28], [-2.28, -5.86, 21.95], [0.0, -3.8, 22.32], [4.56, -9.94, 22.69], [0.0, -0.21, 23.36], [-2.28, -5.48, 24.74], [-0.0, -3.97, 25.36], [4.57, -10.21, 25.89], [-2.27, -7.99, 26.16], [0.01, -6.48, 26.86], [0.02, -3.59, 28.19], [4.56, -10.32, 28.82], [-2.41, -8.33, 29.15], [0.07, -6.17, 29.72], [-2.31, -4.66, 30.09], [2.28, -6.68, 7.67], [-2.28, -13.35, 8.04], [2.28, -3.09, 8.72], [-2.28, -9.32, 8.68], [4.56, -7.84, 9.52], [-2.28, -13.09, 10.87], [2.28, -3.33, 11.59], [-2.28, -9.43, 11.8], [4.56, -7.42, 12.3], [2.28, -5.91, 12.97], [2.28, -2.96, 14.36], [-2.28, -9.66, 15.03], [4.56, -7.59, 15.39], [2.28, -5.52, 15.76], [-2.28, -12.22, 16.43], [-2.28, -9.28, 17.82], [4.56, -7.76, 18.49], [2.28, -5.69, 18.86], [-2.28, -11.84, 19.22], [-4.56, -10.32, 19.89], [4.56, -7.38, 21.28], [2.28, -5.86, 21.95], [-2.28, -12.01, 22.32], [-4.56, -9.94, 22.69], [-2.28, -8.43, 23.36], [2.28, -5.48, 24.74], [-2.27, -12.17, 25.33], [-4.56, -10.2, 25.84], [2.27, -8.01, 26.14], [4.58, -6.51, 26.8], [-2.17, -11.78, 28.11], [-4.53, -10.29, 28.75], [2.43, -8.29, 29.13], [4.72, -6.2, 29.59], [2.44, -4.59, 30.06], [-0.0, -14.89, 7.67], [2.28, -13.35, 8.04], [-0.0, -11.31, 8.72], [2.28, -9.32, 8.68], [-4.56, -7.84, 9.52], [2.28, -13.09, 10.87], [-0.0, -11.55, 11.59], [2.28, -9.43, 11.8], [-4.56, -7.42, 12.3], [0.0, -14.12, 12.97], [0.0, -11.17, 14.36], [2.28, -9.66, 15.03], [-4.56, -7.59, 15.39], [0.0, -13.74, 15.76], [2.28, -12.22, 16.43], [2.28, -9.28, 17.82], [-4.56, -7.76, 18.49], [0.0, -13.91, 18.86], [2.28, -11.84, 19.22], [0.0, -10.32, 19.89], [-4.56, -7.38, 21.28], [0.0, -14.08, 21.95], [2.28, -12.01, 22.32], [-0.0, -9.94, 22.69], [2.28, -8.43, 23.36], [-0.0, -13.69, 24.74], [2.26, -12.17, 25.39], [0.01, -10.12, 25.92], [-0.0, -16.26, 26.06], [-4.59, -6.51, 26.76], [2.18, -11.77, 28.2], [-0.02, -10.13, 28.93], [-0.02, -0.04, 28.9], [-4.74, -6.21, 29.57], [-0.16, -12.51, 30.46], [-0.09, -13.06, 56.33], [-0.09, -0.34, 56.33], [-2.33, -12.98, 55.61], [4.51, -8.65, 55.61], [3.12, -6.7, 55.66], [0.77, -14.91, 55.29], [0.8, -10.8, 55.11], [-3.28, -10.81, 55.15], [0.17, -14.92, 53.06], [4.3, -6.7, 53.19], [-2.62, -10.81, 52.95], [-0.3, -10.81, 52.67], [0.85, -4.66, 52.01], [0.86, -8.75, 52.01], [3.31, -4.46, 51.92], [3.31, -8.95, 51.92], [-0.11, -13.06, 49.77], [-0.11, -0.35, 49.78], [-2.57, -12.86, 49.69], [4.28, -8.76, 49.69], [3.13, -6.7, 48.97], [0.8, -14.92, 48.72], [0.87, -10.81, 48.56], [-3.26, -10.81, 48.6], [0.16, -14.92, 46.52], [4.29, -6.7, 46.55], [-2.62, -10.81, 46.39], [-0.29, -10.81, 46.15], [0.85, -4.66, 45.43], [0.86, -8.75, 45.43], [3.31, -4.46, 45.34], [3.31, -8.95, 45.35], [-0.11, -13.06, 43.19], [-0.11, -0.35, 43.2], [-2.57, -12.86, 43.11], [4.28, -8.76, 43.11], [3.13, -6.7, 42.39], [0.8, -14.92, 42.15], [0.87, -10.81, 41.98], [-3.26, -10.81, 42.02], [0.16, -14.92, 39.94], [4.29, -6.7, 39.98], [-2.62, -10.81, 39.81], [-0.29, -10.81, 39.57], [0.85, -4.66, 38.85], [0.86, -8.75, 38.85], [3.31, -4.46, 38.77], [3.31, -8.95, 38.77], [-0.11, -13.06, 36.61], [-0.11, -0.35, 36.62], [-2.56, -12.84, 36.54], [4.3, -8.68, 36.57], [3.15, -6.67, 35.8], [0.77, -14.92, 35.59], [0.87, -10.82, 35.39], [-3.23, -10.73, 35.52], [0.06, -15.08, 33.38], [4.12, -6.77, 33.28], [-2.73, -10.81, 33.29], [-0.45, -11.12, 32.92], [0.34, -4.85, 31.97], [0.85, -9.14, 32.94], [2.89, -4.42, 32.61], [3.12, -9.05, 32.24], [-0.09, -4.85, 56.33], [-0.09, -8.55, 56.33], [-2.33, -4.76, 55.61], [-2.33, -8.65, 55.61], [-3.72, -6.7, 55.66], [0.77, -6.7, 55.29], [0.8, -2.59, 55.11], [3.56, -10.81, 55.15], [0.17, -6.7, 53.06], [-2.54, -6.7, 53.19], [4.22, -10.81, 52.95], [-0.3, -2.6, 52.67], [0.85, -12.87, 52.01], [-5.98, -8.75, 52.01], [-3.53, -4.46, 51.92], [-3.53, -8.95, 51.92], [-0.11, -4.85, 49.77], [-0.11, -8.56, 49.78], [-2.57, -4.65, 49.69], [-2.56, -8.76, 49.69], [-3.71, -6.7, 48.97], [0.8, -6.71, 48.72], [0.87, -2.6, 48.56], [3.58, -10.81, 48.6], [0.16, -6.7, 46.52], [-2.55, -6.7, 46.55], [4.22, -10.81, 46.39], [-0.29, -2.6, 46.15], [0.85, -12.87, 45.43], [-5.98, -8.75, 45.43], [-3.53, -4.46, 45.34], [-3.53, -8.95, 45.35], [-0.11, -4.85, 43.19], [-0.11, -8.56, 43.2], [-2.57, -4.65, 43.11], [-2.56, -8.76, 43.11], [-3.71, -6.7, 42.39], [0.8, -6.71, 42.15], [0.87, -2.6, 41.98], [3.58, -10.81, 42.02], [0.16, -6.7, 39.94], [-2.55, -6.7, 39.98], [4.22, -10.81, 39.81], [-0.29, -2.6, 39.57], [0.85, -12.87, 38.85], [-5.98, -8.75, 38.85], [-3.53, -4.46, 38.77], [-3.53, -8.95, 38.77], [-0.11, -4.85, 36.61], [-0.11, -8.56, 36.62], [-2.54, -4.59, 36.56], [-2.54, -8.66, 36.54], [-3.77, -6.64, 35.93], [0.82, -6.71, 35.6], [0.89, -2.61, 35.39], [3.6, -10.74, 35.53], [0.14, -6.88, 33.4], [-2.47, -7.01, 33.69], [4.21, -10.76, 33.34], [-0.32, -2.68, 32.91], [1.56, -13.94, 32.01], [-5.79, -8.96, 32.81], [-3.25, -4.58, 32.49], [-3.49, -8.96, 32.17]], "relaxed_positions_A": [[-2.28, -6.68, 7.67], [-0.0, -5.14, 8.04], [-2.28, -3.09, 8.72], [-0.0, -1.1, 8.68], [-0.0, -7.84, 9.52], [0.0, -4.88, 10.87], [-2.28, -3.33, 11.59], [0.0, -1.22, 11.8], [0.0, -7.42, 12.3], [-2.28, -5.91, 12.97], [-2.28, -2.96, 14.36], [0.0, -1.45, 15.03], [0.0, -7.59, 15.39], [-2.28, -5.52, 15.76], [0.0, -4.01, 16.43], [0.0, -1.06, 17.82], [0.0, -7.76, 18.49], [-2.28, -5.69, 18.86], [0.0, -3.62, 19.22], [4.56, -10.32, 19.89], [0.0, -7.38, 21.28], [-2.28, -5.86, 21.95], [0.0, -3.8, 22.32], [4.56, -9.94, 22.69], [0.0, -0.21, 23.36], [-2.28, -5.48, 24.74], [0.01, -3.99, 25.39], [4.58, -10.2, 25.88], [-2.23, -8.02, 26.15], [0.02, -6.48, 26.87], [0.05, -3.57, 28.19], [4.61, -10.31, 28.86], [-2.33, -8.33, 29.09], [0.08, -6.15, 29.76], [-2.26, -4.58, 30.23], [2.28, -6.68, 7.67], [-2.28, -13.35, 8.04], [2.28, -3.09, 8.72], [-2.28, -9.32, 8.68], [4.56, -7.84, 9.52], [-2.28, -13.09, 10.87], [2.28, -3.33, 11.59], [-2.28, -9.43, 11.8], [4.56, -7.42, 12.3], [2.28, -5.91, 12.97], [2.28, -2.96, 14.36], [-2.28, -9.66, 15.03], [4.56, -7.59, 15.39], [2.28, -5.52, 15.76], [-2.28, -12.22, 16.43], [-2.28, -9.28, 17.82], [4.56, -7.76, 18.49], [2.28, -5.69, 18.86], [-2.28, -11.84, 19.22], [-4.56, -10.32, 19.89], [4.56, -7.38, 21.28], [2.28, -5.86, 21.95], [-2.28, -12.01, 22.32], [-4.56, -9.94, 22.69], [-2.28, -8.43, 23.36], [2.28, -5.48, 24.74], [-2.26, -12.21, 25.48], [-4.55, -10.22, 25.88], [2.29, -8.01, 26.18], [4.58, -6.52, 26.92], [-2.12, -11.75, 28.25], [-4.51, -10.3, 28.83], [2.45, -8.36, 29.19], [4.79, -6.2, 29.81], [2.45, -4.58, 30.15], [-0.0, -14.89, 7.67], [2.28, -13.35, 8.04], [-0.0, -11.31, 8.72], [2.28, -9.32, 8.68], [-4.56, -7.84, 9.52], [2.28, -13.09, 10.87], [-0.0, -11.55, 11.59], [2.28, -9.43, 11.8], [-4.56, -7.42, 12.3], [0.0, -14.12, 12.97], [0.0, -11.17, 14.36], [2.28, -9.66, 15.03], [-4.56, -7.59, 15.39], [0.0, -13.74, 15.76], [2.28, -12.22, 16.43], [2.28, -9.28, 17.82], [-4.56, -7.76, 18.49], [0.0, -13.91, 18.86], [2.28, -11.84, 19.22], [0.0, -10.32, 19.89], [-4.56, -7.38, 21.28], [0.0, -14.08, 21.95], [2.28, -12.01, 22.32], [0.0, -9.94, 22.69], [2.28, -8.43, 23.36], [0.0, -13.69, 24.74], [2.27, -12.21, 25.42], [0.02, -10.13, 25.94], [-0.05, -16.27, 26.08], [-4.59, -6.6, 26.69], [2.25, -11.73, 28.18], [0.06, -10.18, 29.05], [0.03, -0.09, 28.95], [-4.53, -6.2, 29.45], [0.05, -12.57, 30.6], [-0.07, -13.06, 56.37], [-0.08, -0.33, 56.37], [-2.31, -12.98, 55.64], [4.52, -8.65, 55.65], [3.13, -6.7, 55.7], [0.79, -14.91, 55.33], [0.82, -10.8, 55.15], [-3.27, -10.81, 55.19], [0.19, -14.92, 53.1], [4.31, -6.7, 53.22], [-2.6, -10.81, 52.99], [-0.29, -10.81, 52.7], [0.87, -4.65, 52.04], [0.87, -8.75, 52.05], [3.32, -4.45, 51.96], [3.32, -8.95, 51.96], [-0.1, -13.06, 49.81], [-0.09, -0.35, 49.81], [-2.55, -12.86, 49.72], [4.29, -8.76, 49.73], [3.15, -6.7, 49.01], [0.81, -14.92, 48.76], [0.88, -10.81, 48.6], [-3.24, -10.81, 48.64], [0.18, -14.92, 46.56], [4.3, -6.7, 46.59], [-2.61, -10.81, 46.43], [-0.27, -10.81, 46.19], [0.87, -4.65, 45.47], [0.87, -8.75, 45.47], [3.32, -4.45, 45.38], [3.32, -8.95, 45.38], [-0.1, -13.06, 43.23], [-0.09, -0.35, 43.24], [-2.55, -12.86, 43.14], [4.29, -8.76, 43.15], [3.15, -6.7, 42.43], [0.81, -14.92, 42.18], [0.88, -10.81, 42.02], [-3.24, -10.81, 42.06], [0.18, -14.92, 39.98], [4.3, -6.7, 40.01], [-2.61, -10.81, 39.85], [-0.27, -10.81, 39.61], [0.87, -4.65, 38.89], [0.87, -8.75, 38.89], [3.32, -4.45, 38.8], [3.32, -8.95, 38.8], [-0.1, -13.06, 36.65], [-0.09, -0.35, 36.66], [-2.58, -12.9, 36.56], [4.29, -8.61, 36.59], [3.17, -6.68, 35.66], [0.8, -14.92, 35.63], [0.87, -10.82, 35.4], [-3.26, -10.73, 35.6], [-0.06, -15.03, 33.46], [4.07, -6.67, 32.89], [-2.79, -10.75, 33.36], [-0.51, -11.09, 33.01], [0.21, -4.79, 31.96], [0.71, -9.08, 32.92], [2.74, -4.31, 32.72], [2.99, -9.04, 32.27], [-0.07, -4.85, 56.37], [-0.08, -8.55, 56.37], [-2.31, -4.76, 55.64], [-2.31, -8.65, 55.65], [-3.71, -6.7, 55.7], [0.79, -6.7, 55.33], [0.82, -2.59, 55.15], [3.57, -10.81, 55.19], [0.19, -6.7, 53.1], [-2.53, -6.7, 53.22], [4.24, -10.81, 52.99], [-0.29, -2.6, 52.7], [0.87, -12.87, 52.04], [-5.97, -8.75, 52.05], [-3.52, -4.45, 51.96], [-3.51, -8.95, 51.96], [-0.1, -4.84, 49.81], [-0.09, -8.56, 49.81], [-2.55, -4.64, 49.72], [-2.55, -8.76, 49.73], [-3.69, -6.7, 49.01], [0.81, -6.7, 48.76], [0.88, -2.59, 48.6], [3.6, -10.81, 48.64], [0.18, -6.7, 46.56], [-2.54, -6.7, 46.59], [4.23, -10.81, 46.43], [-0.27, -2.6, 46.19], [0.87, -12.87, 45.47], [-5.97, -8.75, 45.47], [-3.52, -4.45, 45.38], [-3.51, -8.95, 45.38], [-0.1, -4.84, 43.23], [-0.09, -8.56, 43.24], [-2.55, -4.64, 43.14], [-2.55, -8.76, 43.15], [-3.69, -6.7, 42.43], [0.81, -6.7, 42.18], [0.88, -2.59, 42.02], [3.6, -10.81, 42.06], [0.18, -6.7, 39.98], [-2.54, -6.7, 40.01], [4.23, -10.81, 39.85], [-0.27, -2.6, 39.61], [0.87, -12.87, 38.89], [-5.97, -8.75, 38.89], [-3.52, -4.45, 38.8], [-3.51, -8.95, 38.8], [-0.1, -4.84, 36.65], [-0.09, -8.56, 36.66], [-2.54, -4.6, 36.57], [-2.52, -8.67, 36.59], [-3.73, -6.66, 35.94], [0.84, -6.71, 35.61], [0.87, -2.62, 35.38], [3.59, -10.72, 35.57], [0.08, -6.81, 33.43], [-2.58, -6.74, 33.56], [4.11, -10.75, 33.35], [-0.41, -2.63, 32.94], [1.36, -14.8, 31.67], [-5.87, -8.89, 32.75], [-3.6, -4.45, 32.46], [-3.53, -8.88, 32.23]], "largest_force_eV_per_A": 0.03}, "notes_on_the_results": {"warnings": ["The joined cell has rearranged, moving an atom of Cu in Cu₂CdSiSe₄ by 2.1 Å, and another search could end elsewhere."]}, "run_times": ["structure search with the learned potential PET-MAD and D3 (233 atoms): 339 s on 16 vCPUs (AMD EPYC).", "r²SCAN+rVV10 potentials and edges of a bulk crystal in our DFT code, 2 runs (5 to 16 atoms): 9 s each on 16 vCPUs (AMD EPYC).", "HSE06 band edges of a bulk crystal in our DFT code, 2 runs (5 to 16 atoms): 8 to 16 s each on 16 vCPUs (AMD EPYC).", "r²SCAN+rVV10 relaxation of a slab in our DFT code, 3 runs (105 to 233 atoms): 148 to 2,585 s each on 16 vCPUs (AMD EPYC, Intel Xeon).", "r²SCAN+rVV10 single point of a slab in our DFT code, 3 runs (105 to 233 atoms): 108 to 491 s each on 16 vCPUs (Intel Xeon)."]}